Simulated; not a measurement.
{"formula": "Ba6Sc2Al4O15", "space_group": "P2/c", "property": "Bader charges", "method": {"name": "r²SCAN, with Bader's analysis of the density", "program": "our DFT code", "known_error": "In our tests on over 100 crystals, our DFT code's and VASP's mean charges of an element differed by 0.01 e in the median, and by about 0.3 e at most, in perchlorates, where our DFT code's match a calculation with all the electrons."}, "notes": ["Sites are numbered by element in the order of the structure's list, and are given only where an element's atoms differ by 0.05 e or more.", "A Bader charge is not an oxidation state: in a salt it's usually smaller, and in an alloy it also counts how the atoms share the space.", "Our own script averages the atoms' charges, and gives any maximum of the density on a bond between two like atoms of a non-metal or metalloid to those atoms.", "The remaining notes are on the crystal's structure and ground state.", "The gap in r²SCAN is typically 20 to 30% too narrow, by our tests."], "values": {"mean_charges_e": {"Ba": 1.56, "Sc": 2.11, "Al": 2.54, "O": -1.58}, "charges_of_unlike_sites_e": {"O1": -1.68, "O2": -1.6, "O3": -1.56, "O4": -1.56, "O5": -1.56, "O6": -1.58, "O7": -1.6, "O8": -1.57}, "mean_basin_volumes_Å3": {"Ba": 22.8, "Sc": 8.6, "Al": 3.6, "O": 15.7}}, "structure": {"cell": {"a": 7.756, "b": 5.769, "c": 18.067, "beta": 92.02}, "sites": [["Ba", "2e", 0, 0.2347, 0.25], ["Ba", "2f", 0.5, 0.1926, 0.25], ["Ba", "4g", 0.0276, 0.2475, 0.5884], ["Ba", "4g", 0.4987, 0.2533, 0.5806], ["Sc", "4g", 0.2515, 0.2496, 0.4114], ["Al", "4g", 0.2226, 0.2581, 0.7715], ["Al", "4g", 0.2492, 0.2485, 0.0535], ["O", "2e", 0, 0.7205, 0.25], ["O", "4g", 0.0563, 0.2597, 0.1037], ["O", "4g", 0.2366, 0.0038, 0.4965], ["O", "4g", 0.238, 0.4933, 0.9923], ["O", "4g", 0.2444, 0.023, 0.8347], ["O", "4g", 0.2658, 0.4843, 0.3213], ["O", "4g", 0.3174, 0.1839, 0.6902], ["O", "4g", 0.4674, 0.251, 0.0889]], "relaxed_in": "r²SCAN", "starting_structure": "a guess, made by putting other elements into another crystal's structure, and relaxing or resizing it with learned potentials"}, "ground_state": {"method": "r²SCAN", "program": "our DFT code", "energy_above_hull_meV_per_atom": 0, "magnetic_order": "none"}, "run_times": {"this_property": ["Our DFT code, r²SCAN single point with Bader charges (54 atoms, 48 k-points): 49 s on 16 vCPUs (Intel Xeon)."]}}